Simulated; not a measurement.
{"formula": "AgBiP2O7", "space_group": "P2_1/c", "property": "effective masses", "method": {"name": "r²SCAN without spin–orbit coupling or phonons, as the bare bands' conductivity masses, averaged over each edge's carriers at 300 K", "program": "The DFT code and BoltzTraP2 26.3.1"}, "notes": ["A carrier's mass is the harmonic mean over directions.", "The distance to the next band is the least at one k-point, among the states within 0.1 eV of the edge.", "A density-of-states mass gives the effective density of states at 300 K, and can lie under the conductivity mass where a band isn't parabolic.", "Spin–orbit coupling on its heavy atoms can change the masses markedly.", "The remaining notes are on the crystal's structure and ground state.", "r²SCAN puts Cu's and Ag's filled d levels too high, so such a compound's gap is typically 0.8 to 1.5 eV too narrow, and can close.", "With spin–orbit coupling a gap in r²SCAN is usually too narrow, so it needn't be nearer the real one than the gap without."], "caution": "Some of these results are doubtful; see the notes after them.", "structure": {"cell": {"a": 5.294, "b": 8.83, "c": 13.609, "beta": 111.89}, "sites": [["Ag", "4e", 0.1137, 0.1035, 0.4272], ["Bi", "4e", 0.4232, 0.2247, 0.7349], ["P", "4e", 0.0943, 0.5122, 0.3226], ["P", "4e", 0.2711, 0.7435, 0.9664], ["O", "4e", 0.0061, 0.6633, 0.8985], ["O", "4e", 0.1297, 0.1575, 0.8296], ["O", "4e", 0.2099, 0.055, 0.2244], ["O", "4e", 0.2141, 0.578, 0.4409], ["O", "4e", 0.2562, 0.5803, 0.2611], ["O", "4e", 0.3269, 0.7241, 0.0831], ["O", "4e", 0.4921, 0.1983, 0.565]], "relaxed_in": "r²SCAN", "starting_structure": "a guess, made by putting other elements into another crystal's structure, and relaxing or resizing it with learned potentials"}, "values": {"electron_mass_mₑ": 0.84, "electron_masses_by_direction_mₑ": {"at 8° from the normal to the bc plane": 0.58, "at 8° from c": 1.1, "along b": 1.1}, "electron_density_of_states_mass_mₑ": 0.84, "effective_density_of_conduction_states_at_300_K_per_cm3": 1.9e+19, "conduction_bottom_at": "Γ", "distance_to_the_next_conduction_band_eV": 0.19, "hole_mass_mₑ": 15, "hole_masses_by_direction_mₑ": {"at 21° from [101]": 8.9, "along b": 16, "at 22° from a": 32}, "hole_density_of_states_mass_mₑ": 7.8, "effective_density_of_valence_states_at_300_K_per_cm3": 5.5e+20, "valence_top_at": "Γ", "distance_to_the_next_valence_band_eV": 0.0}, "ground_state": {"method": "r²SCAN", "program": "dft", "energy_above_hull_meV_per_atom": 0, "magnetic_order": "none"}, "notes_on_the_results": {"notes": ["The remaining notes are on the crystal's structure and ground state.", "The ground state's band edges weren't searched for again with spin–orbit coupling, so its gap with that may be too wide."], "on_the_method": {"known_error": "We have no test on bands as narrow as its holes', whose masses depend strongly on the functional, and whose real carriers often hop as small polarons."}}, "run_times": {"this_property": ["r²SCAN single point with band energies, 6 runs (44 atoms, 20 k-points): from 14 s (bands at 19 k-points) to 1.8 min (bands at 320 k-points) on 16 vCPUs, summing to 5.4 min.", "BoltzTraP2, band interpolation and Boltzmann transport (44 atoms, 12 bands, 362 irreducible k-points): 17 s on 4 vCPUs (AMD EPYC).", "Together these used 87 vCPU-minutes."]}}